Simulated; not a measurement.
{"series": "Ir clusters on Mo(110), with half a layer of O in threefold hollows (2×1)", "what_changes": "the number of atoms", "about": "These values are gathered from the members' own records, and the series may have further members that aren't given here. A pair of members is compared in the methods that have both. The methods disagree on it if two put it in opposite orders, each by more than any stated margin, and it's otherwise too close to tell if one is within that margin. Signs are counted likewise. A percentage is null where the mean size is within the margin. Agreement between methods doesn't show that they're right.", "quantities": [{"quantity": "energy per atom over the bulk metal, in eV", "methods_and_checks": ["Slab DFT in our DFT code, on the lowest flat and heaped clusters that a search with learned potentials and DFT found. Each semilocal method relaxed those, and any hybrid's or VASP's values are single points. A positive binding is a gain. One that breaks or much stretches a bond of the slab counts as reacted, and is used only where no other was found, or where most clusters react. A cluster is heaped if an atom sits on top of others, or stands over 1.2 Å above one and clearly further from the slab, so an upright one counts. Any other is called flat, and can be tilted, puckered or even three-dimensional. Either may be a saddle. This method missed our own marks against measurements. In r²SCAN+rVV10, dimers' binding on metals had a median error of 47% (0.09 eV; always guessing the measured median gives 34%), too strong in 6 of 14, with the right sign in 10 of 11 changes over 0.1 eV. Lone atoms' binding, nearly all on metals, had a median error of 26% (0.53 eV; always guessing the measured median gives 15%), too strong in 21 of 26, with the right sign in 48 of 62 changes over 0.1 eV. Whether the flat cluster of six is the lower gave the observed wetting in 50 of 59 pairs, and wrongly said 'wets' in 9 and 'does not wet' in 0, while guessing that metals alone are wetted gets 50. No nitride, silica or passivated face was among these. The search can miss a form's lowest cluster, and the slab, its mesh or a sheet's cell can be too small. A search of twice the effort from another seed, on 25 random pairs whose surface mostly stays intact, ended over 0.1 eV lower for 8 of 129 structures and as much higher for 1 (by at most 1.2 eV, or 11% of that one's binding against free atoms). It found 6 forms that the first hadn't, and missed 3. With a denser mesh (and a metal one layer thicker) or a wider sheet, the binding per atom of 12 clusters of four against free atoms moved by at most 0.09 eV (2%). Heaped less flat moved by at most 0.11 eV (10% of its mean size), but for one case whose new search missed the lowest heap, by 2.0 eV."], "members": [{"member": "2 atoms", "note": "The surface reacts, and a lower structure may well have been missed.", "r²SCAN+rVV10": 1.14, "RPBE": 0.93, "PBEsol": 1.1}, {"member": "3 atoms", "note": "The surface reacts, and a lower structure may well have been missed.", "r²SCAN+rVV10": 0.76, "RPBE": 0.56, "PBEsol": 0.7}], "agreement": {"margin": 0.04, "all methods": {"on_each_member's_sign": {"agree": 2, "disagree": 0}, "on_each_pair's_order": {"agree": 1, "disagree": 0}}, "RPBE against r²SCAN+rVV10": {"on_each_member's_sign": {"agree": 2, "disagree": 0}, "on_each_pair's_order": {"agree": 1, "disagree": 0}, "mean_difference": -0.205, "mean_absolute_difference_as_percent_of_the_mean_size": 21.6, "mean_absolute_difference_in_changes_between_members_as_percent_of_their_mean_size": 2.6}, "PBEsol against r²SCAN+rVV10": {"on_each_member's_sign": {"agree": 2, "disagree": 0}, "on_each_pair's_order": {"agree": 1, "disagree": 0}, "mean_difference": -0.05, "mean_absolute_difference_as_percent_of_the_mean_size": 5.3, "mean_absolute_difference_in_changes_between_members_as_percent_of_their_mean_size": 5.3}}}]}